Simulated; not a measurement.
{"formula": "RbIn(CO3)2", "space_group": "R-3", "property": "effective masses", "method": {"name": "r²SCAN without spin–orbit coupling or phonons, as the bare bands' conductivity masses, averaged over each edge's carriers at 300 K", "program": "The DFT code and BoltzTraP2 26.3.1", "known_error": "We have no test on bands as narrow as its holes', whose masses depend strongly on the functional, and whose real carriers often hop as small polarons, while in our tests the electrons' masses of 12 semiconductors were 8% off HSE06's."}, "notes": ["A carrier's mass is the harmonic mean over directions.", "The distance to the next band is the least at one k-point, among the states within 0.1 eV of the edge.", "Coordinates of k are in the reciprocal axes of the conventional cell.", "The remaining notes are on the crystal's structure and ground state.", "The gap in r²SCAN is typically 20 to 30% too narrow, by our tests."], "structure": {"cell": {"a": 4.984, "c": 19.69}, "sites": [["Rb", "3a", 0, 0, 0], ["In", "3b", 0, 0, 0.5], ["C", "6c", 0, 0, 0.2277], ["O", "18f", 0.0367, 0.2742, 0.2294]], "relaxed_in": "r²SCAN", "starting_structure": "a guess, made by putting other elements into another crystal's structure, and relaxing or resizing it with learned potentials"}, "values": {"electron_mass_mₑ": 0.92, "electron_masses_by_direction_mₑ": {"in the ab plane": 0.63, "along c": 13}, "electron_density_of_states_mass_mₑ": 1.4, "effective_density_of_conduction_states_at_300_K_per_cm3": 4.3e+19, "conduction_bottom_at": "Γ", "distance_to_the_next_conduction_band_eV": 1.35, "hole_mass_mₑ": 6.1, "hole_masses_by_direction_mₑ": {"in the ab plane": 4.3, "along c": 45}, "hole_density_of_states_mass_mₑ": 15, "effective_density_of_valence_states_at_300_K_per_cm3": 1.4e+21, "valence_top_at": "zone-boundary point k = (0.5, 0, 0.5)", "distance_to_the_next_valence_band_eV": 0.02}, "ground_state": {"method": "r²SCAN", "program": "dft", "energy_above_hull_meV_per_atom": 0, "magnetic_order": "none"}, "run_times": {"this_property": ["r²SCAN single point with band energies (10 atoms, 81 k-points, bands at 86 k-points): 9 s on 4 vCPUs (Intel Xeon).", "r²SCAN single point with band energies, 4 runs (10 atoms, 81 k-points): from 6 s (bands at 300 k-points) to 9 s (bands at 320 k-points) on 16 vCPUs (Intel Xeon), summing to 31 s.", "BoltzTraP2, band interpolation and Boltzmann transport (10 atoms, 3 bands, 583 irreducible k-points): 10 s on 4 vCPUs (AMD EPYC).", "Together these used 9.5 vCPU-minutes."]}}